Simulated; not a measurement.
{"formula": "Sr2MgReN4", "space_group": "P2_1/m", "property": "band gap", "method": {"name": "HSE06, without phonons or spin–orbit coupling", "program": "dft", "known_error": "We have no test on such magnets, and in our tests on 44 magnetic insulators of 3d metals HSE06 missed the measured gap by 0.7 eV on average."}, "notes": ["Whether the gap is direct is judged in the zone of the magnetic cell, which is twice as large as the crystal's primitive cell and folds its bands.", "HSE06 with spin–orbit coupling isn't set up here for magnets.", "Spin–orbit coupling, which is left out, may change this gap.", "An atomic sphere holds only a third to three quarters of a 4d or 5d ion's spin.", "The remaining notes are on the crystal's structure and ground state.", "r²SCAN can give a metal moments that are too large, or that the real one lacks, and can choose the wrong order."], "caution": "Some of these results are doubtful; see the notes after them.", "values": {"band_gap_eV": 0.69, "gap_type": "indirect", "least_direct_gap_eV": 0.81, "band_gap_with_spin_orbit_eV": null, "sizes_of_the_largest_moments_within_atomic_spheres_μB": {"Re": 0.28}}, "structure": {"cell": {"a": 6.227, "b": 5.959, "c": 6.824, "beta": 105.75}, "sites": [["Sr", "2e", 0.2237, 0.25, 0.4299], ["Sr", "2e", 0.2423, 0.25, 0.9361], ["Mg", "2e", 0.6949, 0.25, 0.3009], ["Re", "2e", 0.7172, 0.25, 0.8025], ["N", "2e", 0.8769, 0.25, 0.0779], ["N", "2e", 0.8851, 0.25, 0.6104], ["N", "4f", 0.4686, 0.5047, 0.2459]], "relaxed_in": "r²SCAN", "starting_structure": "a guess, made by putting other elements into another crystal's structure, and relaxing or resizing it with learned potentials"}, "ground_state": {"method": "r²SCAN", "program": "dft", "energy_above_hull_meV_per_atom": 5, "band_gap_eV": 0.0, "band_gap_with_spin_orbit_eV": 0.0, "magnetic_order": "antiferromagnetic"}, "notes_on_the_results": {"notes": ["HSE06 can hold up moments and open a false gap in a compound of a 4d or 5d metal that is really a metal, as many ruthenates and molybdates are.", "The structure was relaxed as a metal's, since r²SCAN leaves it no gap.", "The remaining notes are on the crystal's structure and ground state.", "The ground state's bands, in r²SCAN, touch or overlap only slightly, and that functional can close a real gap."]}, "run_times": {"this_property": ["HSE06 single point with band energies, 5 runs (32 atoms, 36 k-points, spin-polarised): from 2.0 min (bands at 15 k-points) to 5.0 min (bands at 14 k-points) on 32 vCPUs (Intel Xeon), summing to 17 min.", "PBEsol+U single point, 2 runs (32 atoms, 8 k-points, spin-polarised): 22 to 25 s each on 4 vCPUs (Intel Xeon).", "PBEsol+U search for the lowest filling of the orbitals (32 atoms, 8 k-points, spin-polarised, light settings): 5.2 min on 4 vCPUs (Intel Xeon).", "Together these used 9.2 vCPU-hours."]}}